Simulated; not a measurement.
{"formula": "Zr2MnIr3", "space_group": "R-3m", "property": "magnetic ground state among collinear orders", "method": {"name": "r²SCAN", "program": "dft", "known_error": "On metals of V to Ni other than oxides and halides in our tests, it told rightly whether a magnet has a net moment or is an antiferromagnet in 82 of 96, made strong magnets' net moments 14% too large on average, and gave moments to 13 of 22 that have no magnetic order. Its competing phases and elements may have used one too. Put on one zero, their energies agreed within 0.13 meV per atom in nine of ten, but about one magnetic run in fifty ended in another state."}, "notes": ["The moments are spins alone, and a site's is that within a sphere whose radius is about 0.4 of its atom's shortest bond.", "The values with spin–orbit coupling rest on a further run, with no atom moved and the spins started along c. All the others leave it out.", "Plain r²SCAN's moments in the antiferromagnetic metals that we tested were about right where the measured ones are large, but 1 to 2 μB too high where those are about 2 μB or less. Plain r²SCAN also gives moments, small or large, to many metals that have no magnetic order."], "caution": "Some of these results are doubtful; see the notes after them.", "structure": {"cell": {"a": 5.335, "c": 12.042}, "sites": [["Zr", "6c", 0, 0, 0.3726], ["Mn", "3a", 0, 0, 0], ["Ir", "9d", 0.5, 0, 0.5]], "relaxed_in": "r²SCAN", "starting_structure": "a guess, made by putting other elements into another crystal's structure, and relaxing or resizing it with learned potentials"}, "values": {"magnetic_order": "antiferromagnetic", "kind_of_order_is_decided_in_this_method": true, "net_moment_μB_per_formula_unit": 0.0, "site_moments_μB": {"Zr": [0.06, -0.06], "Mn": [3.21, -3.21], "Ir": [0.09, -0.09, 0.0]}, "with_spin_orbit": {"sizes_of_spin_moments_μB": {"Mn": 3.2}}, "without_it_on_the_same_k_points": {"sizes_of_spin_moments_μB": {"Mn": 3.21}}, "list_of_orders": [{"order": "the ground state's order (spins opposed in 1/3 of the Mn–Mn pairs at 5.06 Å)", "energy_meV_per_magnetic_atom": -35}, {"order": "parallel spins", "energy_meV_per_magnetic_atom": 0}, {"order": "spins opposed in 2/3 of the Mn–Mn pairs at 5.06 Å", "energy_meV_per_magnetic_atom": 51}, {"order": "spins opposed in all of the Mn–Mn pairs at 5.06 Å", "energy_meV_per_magnetic_atom": 111}]}, "ground_state": {"method": "r²SCAN", "program": "dft", "energy_above_hull_meV_per_atom": 46}, "notes_on_the_results": {"notes": ["By their coarse meshes of k-points, the list's energies can be several meV off.", "Spins are opposed in 1/3 of the Mn–Mn pairs at 5.06 Å and in 2/3 at 5.33 Å. The spins form alternating (101) layers, 4.3 Å apart.", "This is the lowest state found from four collinear starts. The list's distances and energies, per Mn, are from rougher runs with fewer k-points, on the structure relaxed from parallel spins. With the two compared states relaxed and with the full k-points, this state lies 39 meV per Mn below parallel spins."]}}